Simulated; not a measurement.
{"formula": "MgSnTeO6", "space_group": "P-31c", "property": "Bader charges", "method": {"name": "r²SCAN, with Bader's analysis of the density", "program": "our DFT code", "known_error": "In our tests on over 100 crystals, our DFT code's and VASP's mean charges of an element differed by 0.01 e in the median, and by about 0.3 e at most, in perchlorates, where our DFT code's match a calculation with all the electrons."}, "notes": ["A Bader charge is not an oxidation state: in a salt it's usually smaller, and in an alloy it also counts how the atoms share the space.", "Our own script averages the atoms' charges, and gives any maximum of the density on a bond between two like atoms of a non-metal or metalloid to those atoms.", "The values leave out spin–orbit coupling.", "The remaining notes are on the crystal's structure and ground state.", "The gap in r²SCAN is typically 20 to 30% too narrow, by our tests."], "structure": {"cell": {"a": 5.198, "c": 9.012}, "sites": [["Mg", "2b", 0, 0, 0], ["Sn", "2c", "1/3", "2/3", 0.25], ["Te", "2d", "2/3", "1/3", 0.25], ["O", "12i", -0.0195, 0.3405, 0.1319]], "relaxed_in": "r²SCAN", "starting_structure": "a guess, made by putting other elements into a known structure and scaling its cell"}, "values": {"mean_charges_e": {"Mg": 1.79, "Sn": 2.57, "Te": 3.42, "O": -1.3}, "mean_basin_volumes_Å3": {"Mg": 5.2, "Sn": 9.9, "Te": 8.4, "O": 13.7}}, "ground_state": {"method": "r²SCAN", "program": "our DFT code", "energy_above_hull_meV_per_atom": 67, "magnetic_order": "none"}, "notes_on_the_results": {"notes": ["The remaining notes are on the crystal's structure and ground state.", "The crystal lies 67 meV per atom above another structure of this formula, one built by analogy with a form of MnSnTeO₆, in space group P321."]}, "run_times": {"this_property": ["Our DFT code, r²SCAN single point with Bader charges (18 atoms, 196 k-points): 21 s on 4 vCPUs (Intel Xeon)."]}}